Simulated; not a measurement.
{"series": "The ideal strength of WC-type crystals in shear on (1 1 -2 2) along [-1 -1 2 3]", "what_changes": "the crystal", "about": "These values are gathered from the members' own records, and the series may have further members that aren't given here. A pair of members is compared in the methods that have both. The methods disagree on it if two put it in opposite orders, each by more than any stated margin, and it's otherwise too close to tell if one is within that margin. Signs are counted likewise. A percentage is null where the mean size is within the margin. Agreement between methods doesn't show that they're right.", "quantities": [{"quantity": "the peak stress, in GPa", "methods_and_checks": ["The ideal strength is the first peak of the true stress against the engineering strain, along a path that keeps the cell's periodicity and the symmetry that the load leaves. It is an upper bound for a crystal with no defects, and real ones usually fail far below it. Each functional followed its own path in VASP 6.6.1 (a patched build). On the cases calculated so far, the main method missed its check against published measurements, most of them taken from abstracts or at second hand: a crystal's lowest limit in shear differed from the stress at an indenter's first pop-in by 38% (1.9 GPa) at the median of 22 crystals, and was the higher in 12, and the order was right in 83% of the pairs whose measurements differ by over 30%."], "members": [{"member": "WC-type TaN", "r2SCAN": 74.7, "PBEsol": 73.3, "RPBE": 65.2}, {"member": "WC-type WC", "r2SCAN": 78.0, "PBEsol": 76.7, "RPBE": 71.5}], "agreement": {"margin": 0.2, "all methods": {"on_each_member's_sign": {"agree": 2, "disagree": 0}, "on_each_pair's_order": {"agree": 1, "disagree": 0}}, "PBEsol against r2SCAN": {"on_each_member's_sign": {"agree": 2, "disagree": 0}, "on_each_pair's_order": {"agree": 1, "disagree": 0}, "mean_difference": -1.35, "mean_absolute_difference_as_percent_of_the_mean_size": 1.8, "mean_absolute_difference_in_changes_between_members_as_percent_of_their_mean_size": 3.0}, "RPBE against r2SCAN": {"on_each_member's_sign": {"agree": 2, "disagree": 0}, "on_each_pair's_order": {"agree": 1, "disagree": 0}, "mean_difference": -8.0, "mean_absolute_difference_as_percent_of_the_mean_size": 10.5, "mean_absolute_difference_in_changes_between_members_as_percent_of_their_mean_size": 90.9}}}, {"quantity": "the strain at the peak, in per cent", "methods_and_checks": ["The ideal strength is the first peak of the true stress against the engineering strain, along a path that keeps the cell's periodicity and the symmetry that the load leaves. It is an upper bound for a crystal with no defects, and real ones usually fail far below it. Each functional followed its own path in VASP 6.6.1 (a patched build). On the cases calculated so far, the main method missed its check against published measurements, most of them taken from abstracts or at second hand: a crystal's lowest limit in shear differed from the stress at an indenter's first pop-in by 38% (1.9 GPa) at the median of 22 crystals, and was the higher in 12, and the order was right in 83% of the pairs whose measurements differ by over 30%."], "members": [{"member": "WC-type TaN", "r2SCAN": 28.0, "PBEsol": 28.0, "RPBE": 28.0}, {"member": "WC-type WC", "r2SCAN": 28.0, "PBEsol": 28.0, "RPBE": 28.0}], "agreement": {"margin": 2.0, "all methods": {"on_each_member's_sign": {"agree": 2, "disagree": 0}, "on_each_pair's_order": {"agree": 0, "disagree": 0, "too_close_to_tell": 1}}, "PBEsol against r2SCAN": {"on_each_member's_sign": {"agree": 2, "disagree": 0}, "on_each_pair's_order": {"agree": 0, "disagree": 0, "too_close_to_tell": 1}, "mean_difference": 0.0, "mean_absolute_difference_as_percent_of_the_mean_size": 0.0, "mean_absolute_difference_in_changes_between_members_as_percent_of_their_mean_size": null}, "RPBE against r2SCAN": {"on_each_member's_sign": {"agree": 2, "disagree": 0}, "on_each_pair's_order": {"agree": 0, "disagree": 0, "too_close_to_tell": 1}, "mean_difference": 0.0, "mean_absolute_difference_as_percent_of_the_mean_size": 0.0, "mean_absolute_difference_in_changes_between_members_as_percent_of_their_mean_size": null}}}]}